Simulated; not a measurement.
{"series": "Substitutional Si at the 1/2⟨110⟩ edge dislocation in fcc elements", "what_changes": "the host", "about": "These values are gathered from the members' own records, and the series may have further members that aren't given here. A pair of members is compared in the methods that have both. The methods disagree on it if two put it in opposite orders, each by more than any stated margin, and it's otherwise too close to tell if one is within that margin. Signs are counted likewise. A percentage is null where the mean size is within the margin. Agreement between methods doesn't show that they're right.", "quantities": [{"quantity": "the binding energy at the best place found, in eV (positive for attraction)", "methods_and_checks": ["Plane-wave PAW DFT, on periodic arrays of dislocations 1 to 4 nm apart. PBEsol relaxed the structures, or RPBE those of Fe, Co and Ni, and the other methods are single points. This kind of calculation narrowly missed its check against measurements. r²SCAN gave 9 of 13 bindings within a factor of 1.5 (median error 18%), while H in Al, N in Fe, O in Ta and Ag in Al were 36 to 70% too weak. Differences between like cases had 13 of 16 signs right, but a median error of 53%, where 50% was allowed. That covers only the hosts Al, Fe, Ni, Cu, Ag, Ta and W."], "members": [{"member": "Al", "PBEsol": 0.16, "r²SCAN": 0.2, "RPBE": 0.15}, {"member": "Ni", "RPBE": 0.2, "r²SCAN": 0.17}, {"member": "Cu", "PBEsol": 0.13, "r²SCAN": 0.14, "RPBE": 0.13}, {"member": "Rh", "r²SCAN": 0.6}, {"member": "Pd"}, {"member": "Ag"}, {"member": "Ir"}, {"member": "Pt"}, {"member": "Au", "note": "Its record lists doubts.", "RPBE": 0.4}]}]}